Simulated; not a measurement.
{"property": "nucleation of a metal on a surface: a small cluster, flat against heaped", "metal": "Mo", "atoms": 5, "substrate": "a free monolayer of MoS₂, with one top S in 16 missing", "series": ["Mo clusters on a free monolayer of MoS₂, with one top S in 16 missing, by the number of atoms", "Clusters of 5 atoms on a free monolayer of MoS₂, with one top S in 16 missing, by the metal", "Clusters of 5 Mo atoms, by the substrate"], "slab": "The sheet has the bulk crystal's lattice, and one atom is held so that it can't drift. Its cell has 47 atoms.", "method": "Plane-wave PAW DFT, with a dipole correction, a 2×2 k-mesh and 0.03 eV of Gaussian smearing, from which the energies are extrapolated to none. r²SCAN+rVV10 (cutoff 450 eV) chose the structures. PBEsol (420 eV) and rev-vdW-DF2 (420 eV) relaxed those again wherever they give a value, with no wider search. All are on r²SCAN+rVV10's lattice. In the DFT code each final energy had a search for lower electronic states with collinear spins, which doesn't try every magnetic order. There is no spin–orbit, zero-point or thermal term, and no vibrations were calculated. The free atom is in each method's lowest state, which needn't be the real atom's.", "search": "The learned potentials PET-MAD-S v1.6.0 and PET-OMat-S v1.0.0 (with D3) and a third one relaxed 470 random, grown and altered starts, and any that split or came within 4.3 Å of its periodic image was dropped. r²SCAN+rVV10 at 450 eV on a 1×1 k-mesh shifted off Γ began to relax 25 of their low structures, and went on with 5, of which 2 had the full settings. A potential also chose some of the relaxations' steps, but every structure here ends on DFT's own forces (at most 0.06 eV/Å, or 0.08 in the other relaxed methods).", "definitions": "A cluster is heaped if an atom sits on top of others, or stands over 1.2 Å above one and clearly further from the slab, so an upright one counts. Any other is called flat, and can be tilted, puckered or even three-dimensional. Either may be a saddle. One under which a bond of the slab has parted counts apart, as reacted. Reactions, alloying and defects weren't searched for. But for their difference, the energies are of the lower of flat and heaped, and a positive binding is a gain.", "known_errors": "This method missed our own marks against measurements. In r²SCAN+rVV10, dimers' binding on metals had a median error of 47% (0.09 eV; always guessing the measured median gives 34%), too strong in 6 of 14, with the right sign in 10 of 11 changes over 0.1 eV. Lone atoms' binding, nearly all on metals, had a median error of 26% (0.53 eV; always guessing the measured median gives 15%), too strong in 21 of 26, with the right sign in 48 of 62 changes over 0.1 eV. Whether the flat cluster of six is the lower gave the observed wetting in 50 of 59 pairs, and wrongly said 'wets' in 9 and 'does not wet' in 0, while guessing that metals alone are wetted gets 50. No nitride, silica or passivated face was among these. A search of twice the effort from another seed, on 25 random pairs of this sort, ended over 0.1 eV lower for 8 of 129 structures and as much higher for 1 (by at most 1.2 eV, or 11% of that one's binding against free atoms). It found 6 forms that the first hadn't, and missed 3. With a denser mesh (and a metal one layer thicker) or a wider sheet, the binding per atom of 12 clusters of four against free atoms moved by at most 0.09 eV (2%). Heaped less flat moved by at most 0.11 eV (10% of its mean size), but for one case whose new search missed the lowest heap, by 2.0 eV.", "doubts": ["The lone adatom sits in the cell's one vacancy, so a binding against lone adatoms or smaller clusters sets one cluster on one vacancy against parts that each have their own. It's far weaker than the binding of an atom that arrives over the perfect sheet, and a negative value doesn't mean that the atoms repel.", "Some of these results are doubtful; see the notes after them."], "note": "Its flat form's atoms differ in height by 1.7 Å, so that form isn't a level layer.", "energies_eV": {"heaped less flat, for the whole cluster (positive if flat is lower)": {"r²SCAN+rVV10": -1.56, "PBEsol": -1.81, "rev-vdW-DF2": -1.6}, "binding per atom, against lone adatoms": {"r²SCAN+rVV10": 0.09, "PBEsol": 0.53, "rev-vdW-DF2": 0.46}, "binding of the last atom, against a lone adatom": {"r²SCAN+rVV10": 0.71, "PBEsol": 1.23, "rev-vdW-DF2": 1.15}, "energy per atom over the bulk metal": {"r²SCAN+rVV10": 2.22, "PBEsol": 2.13, "rev-vdW-DF2": 2.07}, "binding per atom, against free atoms": {"r²SCAN+rVV10": 3.77, "PBEsol": 4.99, "rev-vdW-DF2": 4.69}, "binding against two clusters, of 3 and 2 atoms": {"r²SCAN+rVV10": 1.16, "PBEsol": 1.58, "rev-vdW-DF2": 1.63}}, "agreement_on_the_sign": {"heaped less flat, for the whole cluster (positive if flat is lower)": "all 3 methods agree", "binding per atom, against lone adatoms": "all 3 methods agree"}, "structures_in_r²SCAN+rVV10": {"surface_cell_ang": [[12.69, 0.0], [-6.35, 10.99]], "flat": {"shape": "three-dimensional", "raised_atoms": 0, "distances_between_neighbours_ang": [2.14, 2.14, 2.38, 2.42, 2.42, 3.0, 3.0], "each_atom's_nearest_in_the_slab_ang": ["S 2.46", "S 2.46", "Mo 2.64, S 2.65, S 2.65, Mo 3.02, Mo 3.03", "S 2.46", "S 2.46"], "heights_over_the_clean_slab's_highest_atom_but_H_ang": [2.07, 2.19, 0.52, 2.19, 2.07], "largest_move_of_a_slab_atom_but_H_ang": 0.15, "bader_charge_e": 1.66, "atoms'_Hirshfeld_moments_muB": [0.6, -0.6, 0.0, 0.6, -0.6], "moment_of_the_cell_muB": 0.0, "highest_filled_and_lowest_empty_level_on_the_mesh_from_the_vacuum_eV": [-4.09, -3.69], "binding_within_the_cluster_lifted_off_and_frozen_eV": 9.29, "binding_of_that_frozen_cluster_to_the_slab_eV": 8.0, "distance_to_its_periodic_image_ang": 9.0, "atoms_from_its_middle_ang": ["Mo 0.26 2.00 0.26", "Mo 1.68 0.41 0.38", "Mo -0.81 0.47 -1.29", "Mo 0.48 -1.66 0.38", "Mo -1.60 -1.22 0.26"], "nearest_slab_atoms_ang": ["S 1.17 2.89 -1.84", "S -1.92 -2.46 -1.84", "S 2.72 0.25 -1.84", "S 1.15 -2.48 -1.84", "Mo -1.97 1.14 -3.57", "S -1.84 2.84 -1.85", "S -3.39 0.18 -1.85", "Mo -0.41 -1.60 -3.46", "Mo 1.18 1.15 -3.46"]}, "heaped": {"shape": "three-dimensional", "raised_atoms": 2, "distances_between_neighbours_ang": [2.2, 2.33, 2.35, 2.37, 2.4, 2.6, 2.72, 2.81, 2.94], "each_atom's_nearest_in_the_slab_ang": ["S 2.35, S 2.53", "S 4.17", "S 2.45, S 2.46", "S 2.63, Mo 2.65, S 2.68, Mo 2.94, Mo 3.02", "S 3.83"], "heights_over_the_clean_slab's_highest_atom_but_H_ang": [1.63, 3.27, 1.65, 0.6, 3.47], "largest_move_of_a_slab_atom_but_H_ang": 0.27, "bader_charge_e": 1.4, "atoms'_Hirshfeld_moments_muB": [0.0, 0.0, 0.0, 0.0, 0.0], "moment_of_the_cell_muB": 0.0, "highest_filled_and_lowest_empty_level_on_the_mesh_from_the_vacuum_eV": [-4.12, -3.45], "binding_within_the_cluster_lifted_off_and_frozen_eV": 10.63, "binding_of_that_frozen_cluster_to_the_slab_eV": 8.21, "distance_to_its_periodic_image_ang": 9.8, "atoms_from_its_middle_ang": ["Mo -1.16 1.04 -0.50", "Mo 0.95 0.18 1.15", "Mo 0.44 -1.43 -0.47", "Mo 0.92 0.68 -1.52", "Mo -1.15 -0.46 1.34"], "nearest_slab_atoms_ang": ["S -2.81 0.34 -2.02", "S 2.04 -2.43 -2.03", "S -1.18 -2.42 -2.04", "S -1.15 3.07 -2.01", "S 1.97 3.01 -2.13", "Mo 2.06 1.31 -3.83", "S 3.51 0.34 -2.14", "Mo -1.12 1.24 -3.56", "Mo 0.45 -1.48 -3.58"]}}, "lone_adatom": {"binding_against_the_free_atom_eV": {"r²SCAN+rVV10": 3.68, "PBEsol": 4.46, "rev-vdW-DF2": 4.23}, "in_r²SCAN+rVV10": {"each_atom's_nearest_in_the_slab_ang": ["Mo 2.56, Mo 2.71, Mo 2.72, S 2.88, S 2.89"], "heights_over_the_clean_slab's_highest_atom_but_H_ang": [0.28], "largest_move_of_a_slab_atom_but_H_ang": 0.12, "bader_charge_e": 0.59, "atoms'_Hirshfeld_moments_muB": [2.0], "moment_of_the_cell_muB": 2.0, "highest_filled_and_lowest_empty_level_on_the_mesh_from_the_vacuum_eV": [-5.24, -4.63]}}, "free_atom's_unpaired_electrons": {"r²SCAN+rVV10": 6.0, "PBEsol": 6.0, "rev-vdW-DF2": 6.0, "HSE06+D3(BJ)": 6.0}, "bulk_metal_cohesive_energy_eV": {"r²SCAN+rVV10": 5.99, "PBEsol": 7.12, "rev-vdW-DF2": 6.76}, "clean_slab_in_r²SCAN+rVV10": {"band_edges_from_the_vacuum_on_a_3x3_mesh_through_Gamma_eV": [-6.02, -4.85]}, "other_runs": "Those of the lone adatom, the clean slab and the other references are in this pair's record of two atoms, and each smaller cluster's in its own.", "notes_on_the_results": {"doubts": ["With 2, 3 and 4 Mo a reacted structure lies lower in r²SCAN+rVV10, so the intact ones that the energies use are only metastable."]}, "run_times": ["relaxations with a learned potential, and not DFT, 5 runs (52 atoms): 1 to 18 s each on one shared H100.", "search for a cluster's structures on the learned potential PET-MAD-S v1.6.0 (52 atoms): 346 s on 8 vCPUs (AMD EPYC).", "search for a cluster's structures on the learned potential PET-OMat-S v1.0.0 (52 atoms): 227 s on 8 vCPUs (Intel Xeon).", "r²SCAN+rVV10 points of a first look at a cluster, in the DFT code, 11 runs (52 atoms): 151 to 413 s each on 8 vCPUs (AMD EPYC, Intel Xeon).", "r²SCAN+rVV10 points of a first look at a cluster (first steps chosen on PET-MAD-S v1.6.0, corrected to them), in the DFT code, 7 runs (52 atoms): 184 to 377 s each on 8 vCPUs (AMD EPYC, Intel Xeon).", "r²SCAN+rVV10 points of a first look at a cluster (first steps chosen on PET-OMat-S v1.0.0, corrected to them), in the DFT code, 7 runs (52 atoms): 198 to 581 s each on 8 vCPUs (AMD EPYC, Intel Xeon).", "r²SCAN+rVV10 points that relax a cluster, in the DFT code, 2 runs (52 atoms): 155 to 292 s each on 8 vCPUs (AMD EPYC).", "r²SCAN+rVV10 points that relax a cluster (first steps chosen on PET-MAD-S v1.6.0, corrected to them), in the DFT code, 3 runs (52 atoms): 47 to 315 s each on 8 vCPUs (AMD EPYC).", "r²SCAN+rVV10 points that relax a cluster, with the search for lower states, in the DFT code, 2 runs (52 atoms): 446 to 491 s each on 16 vCPUs (AMD EPYC).", "PBEsol points that relax a cluster, with the search for lower states, in the DFT code, 2 runs (52 atoms): 218 to 240 s each on 16 vCPUs (AMD EPYC).", "rev-vdW-DF2 points that relax a cluster, with the search for lower states, in the DFT code, 2 runs (52 atoms): 171 to 238 s each on 16 vCPUs (AMD EPYC).", "r²SCAN+rVV10 single points of a cluster lifted off its slab, with the search for lower states, in the DFT code, 2 runs (5 atoms): 251 to 554 s each on 8 vCPUs (AMD EPYC)."]}